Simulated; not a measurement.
{"series": "Pairs of N on a site of O with a defect on a site of O in rutile GeO2, at the charge +1", "what_changes": "the partner", "about": "These values are gathered from the members' own records, and the series may have further members that aren't given here. A pair of members is compared in the methods that have both. The methods disagree on it if two put it in opposite orders, each by more than any stated margin, and it's otherwise too close to tell if one is within that margin. Signs are counted likewise. A percentage is null where the mean size is within the margin. Agreement between methods doesn't show that they're right.", "quantities": [{"quantity": "the relaxation volume with the Fermi level tied to the conduction band's edge, in Å³", "methods_and_checks": ["Plane-wave PAW DFT, from supercells' stresses, with each method on its own lattice. Against measurements, and as a share of their mean size, HSE06 missed the volumes of 12 dopants in Si, Ge, GaAs and diamond by 20% on average, the pressure shifts of 16 levels in Si, Ge, GaAs and InP by 19%, and the traceless dipoles of 6 defects in Si and diamond by 26%, with every clear sign right. Most of those levels' shifts are largely the band's own. No other host was checked, and so no oxide or nitride."], "members": [{"member": "F on a site of O", "HSE06": 12.3, "DD-r²SCAN": 11.9, "r²SCAN": 11.9}, {"member": "a vacancy of O", "HSE06": 12.3, "DD-r²SCAN": 11.8, "r²SCAN": 11.9}], "agreement": {"margin": 0.7, "all methods": {"on_each_member's_sign": {"agree": 2, "disagree": 0}, "on_each_pair's_order": {"agree": 0, "disagree": 0, "too_close_to_tell": 1}}, "DD-r²SCAN against HSE06": {"on_each_member's_sign": {"agree": 2, "disagree": 0}, "on_each_pair's_order": {"agree": 0, "disagree": 0, "too_close_to_tell": 1}, "mean_difference": -0.45, "mean_absolute_difference_as_percent_of_the_mean_size": 3.7, "mean_absolute_difference_in_changes_between_members_as_percent_of_their_mean_size": null}, "r²SCAN against HSE06": {"on_each_member's_sign": {"agree": 2, "disagree": 0}, "on_each_pair's_order": {"agree": 0, "disagree": 0, "too_close_to_tell": 1}, "mean_difference": -0.4, "mean_absolute_difference_as_percent_of_the_mean_size": 3.3, "mean_absolute_difference_in_changes_between_members_as_percent_of_their_mean_size": null}}}]}